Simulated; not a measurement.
{"formula": "La2NiGa8", "space_group": "P4/mmm", "property": "Bader charges", "method": {"name": "r²SCAN, with Bader's analysis of the density", "program": "our DFT code", "known_error": "In our tests on over 100 crystals, our DFT code's and VASP's mean charges of an element differed by 0.01 e in the median, and by about 0.3 e at most, in perchlorates, where our DFT code's match a calculation with all the electrons."}, "notes": ["Sites are numbered by element in the order of the structure's list, and are given only where an element's atoms differ by 0.05 e or more.", "A Bader charge is not an oxidation state: in a salt it's usually smaller, and in an alloy it also counts how the atoms share the space.", "Our own script averages the atoms' charges, and gives any maximum of the density on a bond between two like atoms of a non-metal or metalloid to those atoms.", "Electrons between the atoms, as in an electride, count as an atom's unless the density has a maximum there."], "structure": {"cell": {"a": 4.365, "c": 11.478}, "sites": [["La", "2g", 0, 0, 0.3026], ["Ni", "1a", 0, 0, 0], ["Ga", "2e", 0, 0.5, 0.5], ["Ga", "2h", 0.5, 0.5, 0.2872], ["Ga", "4i", 0, 0.5, 0.1114]], "relaxed_in": "r²SCAN", "starting_structure": "a guess, made by putting other elements into a known structure and scaling its cell"}, "values": {"mean_charges_e": {"La": 1.23, "Ni": -0.53, "Ga": -0.24}, "charges_of_unlike_sites_e": {"Ga1": -0.39, "Ga2": -0.43, "Ga3": -0.07}, "mean_basin_volumes_Å3": {"La": 21.1, "Ni": 14.9, "Ga": 20.2}}, "ground_state": {"method": "r²SCAN", "program": "our DFT code", "energy_above_hull_meV_per_atom": 164, "magnetic_order": "none"}, "run_times": {"this_property": ["Our DFT code, r²SCAN single point with Bader charges (11 atoms, 384 k-points): 31 s on 4 vCPUs (AMD EPYC)."]}}